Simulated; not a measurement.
{"material": "I4₁md NbAs(001) on R3c ZnSnO₃(11-20)", "family": "metals on semiconductors and insulators", "design": {"substrate": "ZnSnO3", "film": "NbAs", "fit": 1}, "method": "One abrupt interface between two stoichiometric slabs in vacuum, at 0 K, with the film strained to the substrate. The bulk runs that line the slabs up are on that build too, but HSE06's edges are from an earlier one, and keep the places that they have there against the middle of r²SCAN+rVV10's gap. Indices are on the axes of each space group's standard setting. Each crystal was relaxed beforehand in r²SCAN+rVV10 in VASP. The learned potential PET-MAD ranked its faces and endings, and with D3 chose the arrangement, and but for magnetic metals and some other magnets set the film's thinning and inner displacements and each slab's far face, which DFT holds as they are. On earlier builds of our DFT code (PAW, 480 eV, dipole correction), r²SCAN+rVV10 first relaxed up to 6 Å on each side of the interface, and the same atoms of each slab alone, for up to three pairs of endings. The reported pair is the one that then had the highest work of separation less the cost of its two cuts, which is the potential's less what the bare slabs gain in DFT. The (001) of NbAs is cut with its metal outermost. Wherever its bare slab's outer plane isn't yet wholly of As, the method starts that slab again with its outer bilayer slid and turned over, so that each Nb lies over an atom of As in the next bilayer, and each As over one of Nb. The film is then joined to the substrate again. PET-MAD, with D3, tries 48 placings of the two relaxed slabs as rigid bodies, and r²SCAN+rVV10 relaxes the best. That cell ends 1.09 J/m² above the first, so the first is reported. In the reported joined cell, NbAs's outer plane is still wholly of Nb. The other bare slab is the search's own, and may not be its lowest. Band edges are those of the unstrained bulk crystals in HSE06, plus any spin–orbit shift, lined up by the atoms' potentials in each slab's middle, and followed to the interface along any field there. The spin–orbit shifts of ZnSnO₃ are from r²SCAN in VASP.", "check_against_measurements": {"summary": "The barriers were compared with published measurements on 249 pairs, whatever face was measured and with a pair's two barriers related by its measured gap, and were 0.45 eV off for electrons and 0.53 for holes (root mean square), with the largest misses on wide gaps. Their differences between two substrates under one metal beat predicting none, though for electrons only narrowly without the gaps of over 5 eV, but those between two metals on one substrate didn't: they were 0.44 eV off against 0.38, though 70% of those measured at 0.2 eV or more had the right sign. The works were compared with those of 62 pairs, mostly from liquid drops on ceramics or glass and then raised by 28% (the median by which the solid metals' calculated surface energies exceed their liquids' measured surface tensions), and were 0.76 J/m² too high on average, most of all on nitrides, SiC and diamond, and their differences were worse than predicting none (1.04 against 0.54 J/m²). The dipole is unchecked. Where two metals' barriers were calculated to differ by 0.65 eV or more, the measured difference was typically a third of that, so a ranking of metals is the calculation's, and may not hold in real contacts. The 25 electron barriers that were calculated at 0.6 eV or less, with 1.5 eV or more for holes, were 0.5 eV too low on average. About a fifth of the library was added after this comparison: most of its magnets, ordered alloys and semimetals, every crystal of over 24 atoms, and those with Pr, Nd or a noble gas. Eleven electron barriers with those metals, seven of them Cr's, were then 0.77 eV off, or 0.43 without Cr on BN, which was 2.2 eV too low. Three more were stopped unfinished.", "properties": {"electron barrier": {"bar": "missed, with an error in a change of substrate of 0.63 eV, against a bar of 0.40 and 1.31 for predicting no change", "least_change_taken_as_resolved": "0.65 eV"}, "hole barrier": {"bar": "missed, with an error in a change of substrate of 0.80 eV, against a bar of 0.40 and 1.71 for predicting no change", "least_change_taken_as_resolved": "0.8 eV"}}, "failed": {"a barrier's change between two metals on one substrate": "an error of 0.44 eV, against a bar of 0.40 and 0.38 for predicting no change", "work of separation": "an error in a change of 1.04 J/m², against a bar of 0.45 and 0.54 for predicting no change"}}, "known_limit": "Against measurements of liquid metals on crystals with a gap, this method's works of separation did worse than predicting no change. They are those of ideal, clean faces, and can be many times the measured ones, above all on diamond, SiC and nitrides. Our DFT code often warns that a k-mesh, which is shifted off Γ, lacks the crystal's symmetry. For 107 bulk crystals with that warning, the HSE06 gaps were within 0.1 eV of VASP's. Its effect on the slabs is untested.", "warnings": ["Nothing tests how far the two crystals would react in time, or whether this interface could be grown. Other faces, endings or oxygen contents can give very different values."], "caution": "Some of these results are doubtful; see the notes after them.", "substrate": {"formula": "ZnSnO3", "space_group": "R3c", "lattice_lengths_A": [5.268, 5.268, 13.991], "face": "(11-20)", "cells_in_the_ending": 1, "outer_planes_before_relaxing": "O₃, Zn₂Sn₂ at 1.0 Å, O₃ at 1.9 Å, O₃ at 2.8 Å", "on_the_relaxed_bare_face": "each element's outermost atom lies at a depth of 0.0 Å for O, 0.7 Å for Zn and 0.9 Å for Sn", "hse06_gap_eV": 3.15, "r2scan_rvv10_gap_without_spin_orbit_coupling_eV": 1.99, "spin_orbit_coupling_included": true, "bare_ionisation_energy_eV": 8.44, "bare_electron_affinity_eV": 5.3}, "film": {"formula": "NbAs", "space_group": "I4_1md", "lattice_lengths_A": [3.454, 3.454, 11.718], "face": "(001)", "cells_in_the_ending": 1, "outer_planes_before_relaxing": "Nb, As at 1.0 Å, Nb at 2.9 Å", "on_the_relaxed_bare_face": "each element's outermost atom lies at a depth of 0.0 Å for As and 1.0 Å for Nb", "note": "The lattice lengths are the unstrained crystal's, and the bare levels the strained film's.", "bare_work_function_eV": 4.47}, "fit": "7 cells of NbAs(001) on 2 of ZnSnO₃(11-20), with [1-20] along [2-201], in 85.1 Å² and 196 atoms; the film is strained by +4.6% and −2.6% in the plane and −0.6% along its normal", "values": {"electron_barrier_eV": -0.19, "hole_barrier_eV": 3.34, "work_of_separation_J_per_m2": 1.91, "shortest_distance_across_A": 2.02, "interface_dipole_eV": -0.64}, "standard_errors": {"electron_barrier_eV": 0.2, "hole_barrier_eV": 0.2, "interface_dipole_eV": 0.2}, "definitions": {"electron_barrier_eV": "The substrate's conduction edge less the Fermi level.", "hole_barrier_eV": "The Fermi level less the substrate's valence edge.", "work_of_separation_J_per_m2": "The energy to part the interface into two relaxed slabs, with the film still strained.", "shortest_distance_across_A": "The shortest distance between an atom of the substrate and one of the film.", "interface_dipole_eV": "How far joining raises the film's levels against the substrate's, from where a common vacuum level puts them.", "standard_errors": "Rough allowances for tied endings, a field in a slab, charge in r²SCAN's bands or a semimetal's gap on the k-mesh. They aren't statistical, and leave out the method's own error."}, "search": ["the learned potential PET-MAD, with D3's dispersion, relaxed 32 placings, and has a work of separation of 3.84 J/m² for this one, against its own bare slabs", "ZnSnO₃ ends, before relaxing and in one cell of its face, in O₃, Zn₂Sn₂ at 1.0 Å, O₃ at 1.9 Å, O₃ at 2.8 Å", "NbAs ends, before relaxing and in one cell of its face, in Nb, As at 1.0 Å, Nb at 2.9 Å"], "other_endings": [], "bonding": "shortest distance across 2.02 Å (Nb–O, the film's atom first); contacts within 1.17 times their covalent radii and 0.7 Å of both atoms' shortest: Nb–O 14.1 per nm² at 2.02–2.62 Å, Nb–Sn 2.4 per nm² at 2.81–2.83 Å", "structure": {"cell_A": [[0.584, 7.642, 0.0], [-11.135, 0.0, 0.0], [0.0, 0.0, 43.2]], "symbols": "O O O Zn Zn Sn Sn O O O O O O Zn Zn Sn Sn O O O O O O Zn Zn Sn Sn O O O O O O Zn Zn Sn Sn O O O O O O Zn Zn Sn Sn O O O O O O Zn Zn Sn Sn O O O O O O Zn Zn Sn Sn O O O O O O Zn Zn Sn Sn O O O O O O Zn Zn Sn Sn O O O O O O Zn Zn Sn Sn O O O O O O Zn Zn Sn Sn O O O O O O Zn Zn Sn Sn O O O O O O Zn Zn Sn Sn O O O O O O Zn Zn Sn Sn O O O As Nb As Nb As Nb As Nb As Nb As Nb As Nb As Nb As Nb As Nb As Nb As Nb As Nb As Nb As Nb As Nb As Nb As Nb As Nb As Nb As Nb As Nb As Nb As Nb As Nb As Nb As Nb As Nb", "substrate_atoms": 140, "positions_from_the_learned_potential_A": [[-1.23, 4.9, 6.93], [-4.9, 2.05, 7.24], [-2.94, 7.43, 7.31], [-11.04, 0.1, 7.94], [-0.15, 3.66, 7.81], [-3.16, 1.66, 8.13], [-2.65, 5.56, 8.06], [-2.99, 3.58, 8.76], [-4.6, 5.89, 8.74], [-1.39, 0.98, 8.93], [-4.17, 0.93, 9.75], [-1.81, 5.89, 9.87], [-0.3, 3.55, 9.86], [-2.46, 3.84, 10.65], [-2.16, 7.62, 10.7], [0.1, 5.47, 10.58], [-0.24, 1.67, 10.64], [-0.04, 7.38, 11.37], [-2.11, 2.05, 11.48], [-3.89, 4.78, 11.67], [-1.11, 4.78, 12.24], [-4.9, 2.05, 12.43], [-2.81, 7.38, 12.52], [0.58, 7.64, 13.28], [0.29, 3.82, 13.28], [-3.02, 1.66, 13.28], [-2.72, 5.48, 13.28], [-3.1, 3.56, 14.03], [-4.61, 5.88, 14.12], [-1.4, 0.96, 14.31], [-4.19, 0.96, 14.87], [-1.82, 5.88, 15.07], [-0.31, 3.56, 15.16], [-2.49, 3.82, 15.91], [-2.2, 7.64, 15.91], [0.06, 5.48, 15.91], [-0.23, 1.66, 15.91], [-0.02, 7.38, 16.66], [-2.12, 2.05, 16.76], [-3.9, 4.78, 16.95], [-1.11, 4.78, 17.51], [-4.9, 2.05, 17.7], [-2.81, 7.38, 17.79], [0.58, 7.64, 18.54], [0.29, 3.82, 18.54], [-3.02, 1.66, 18.54], [-2.72, 5.48, 18.54], [-3.1, 3.56, 19.3], [-4.61, 5.88, 19.39], [-1.42, 0.94, 19.6], [-4.19, 0.97, 20.18], [-1.83, 5.82, 20.37], [-0.23, 3.58, 20.45], [-2.6, 3.92, 21.25], [-2.21, 7.59, 21.12], [0.09, 5.48, 21.17], [-0.24, 1.69, 21.12], [-0.08, 7.38, 21.89], [-2.07, 2.13, 22.04], [-4.0, 4.78, 22.27], [-1.07, 4.78, 22.79], [-4.86, 1.94, 23.01], [-2.74, 7.33, 23.07], [-10.86, 0.09, 23.49], [-10.82, 3.7, 23.64], [-2.94, 1.63, 23.8], [-1.97, 5.79, 24.29], [-0.84, 3.11, 25.23], [-3.59, 4.56, 24.95], [-10.29, 7.24, 25.26], [-6.79, 4.9, 6.93], [-10.47, 2.05, 7.24], [-8.51, 7.43, 7.31], [-5.47, 0.1, 7.94], [-5.72, 3.66, 7.81], [-8.73, 1.66, 8.13], [-8.22, 5.56, 8.06], [-8.56, 3.58, 8.76], [-10.17, 5.89, 8.74], [-6.96, 0.98, 8.93], [-9.74, 0.93, 9.75], [-7.37, 5.89, 9.87], [-5.87, 3.55, 9.86], [-8.02, 3.84, 10.65], [-7.72, 7.62, 10.7], [-5.47, 5.47, 10.58], [-5.81, 1.67, 10.64], [-5.6, 7.38, 11.37], [-7.68, 2.05, 11.48], [-9.46, 4.78, 11.67], [-6.68, 4.78, 12.24], [-10.47, 2.05, 12.43], [-8.37, 7.38, 12.52], [-4.98, 7.64, 13.28], [-5.28, 3.82, 13.28], [-8.58, 1.66, 13.28], [-8.29, 5.48, 13.28], [-8.66, 3.56, 14.03], [-10.18, 5.88, 14.12], [-6.97, 0.96, 14.31], [-9.76, 0.96, 14.87], [-7.39, 5.88, 15.07], [-5.88, 3.56, 15.16], [-8.06, 3.82, 15.91], [-7.77, 7.64, 15.91], [-5.51, 5.48, 15.91], [-5.8, 1.66, 15.91], [-5.59, 7.38, 16.66], [-7.68, 2.05, 16.76], [-9.46, 4.78, 16.95], [-6.68, 4.78, 17.51], [-10.47, 2.05, 17.7], [-8.37, 7.38, 17.79], [-4.98, 7.64, 18.54], [-5.28, 3.82, 18.54], [-8.58, 1.66, 18.54], [-8.29, 5.48, 18.54], [-8.66, 3.56, 19.3], [-10.18, 5.88, 19.39], [-7.01, 0.94, 19.64], [-9.76, 0.96, 20.15], [-7.43, 5.82, 20.38], [-5.93, 3.53, 20.4], [-8.11, 3.84, 21.22], [-7.76, 7.64, 21.13], [-5.52, 5.42, 21.14], [-5.82, 1.68, 21.18], [-5.62, 7.37, 21.86], [-7.63, 2.14, 22.19], [-9.47, 4.82, 22.42], [-6.62, 4.78, 22.8], [-10.39, 1.95, 22.93], [-8.34, 7.35, 22.97], [-4.71, 7.45, 23.47], [-5.14, 3.82, 23.74], [-8.42, 1.67, 24.03], [-8.08, 5.59, 23.93], [-6.52, 2.9, 25.16], [-9.24, 3.67, 25.01], [-4.8, 7.33, 25.31], [-4.72, 7.32, 36.27], [-4.34, 1.86, 35.34], [-5.98, 1.31, 33.34], [-3.68, 0.22, 32.37], [-4.36, 1.85, 30.43], [-4.74, 7.32, 29.41], [-6.48, 6.69, 27.46], [-4.13, 5.77, 26.56], [-7.99, 6.23, 36.27], [-7.61, 0.77, 35.34], [-9.24, 0.22, 33.34], [-6.36, 6.77, 32.37], [-7.59, 0.76, 30.44], [-7.99, 6.23, 29.49], [-9.62, 5.62, 27.59], [-7.44, 4.41, 26.44], [-0.12, 5.13, 36.27], [-10.29, 7.32, 35.34], [-0.79, 6.77, 33.34], [-9.62, 5.68, 32.37], [-10.3, 7.31, 30.45], [-0.12, 5.14, 29.52], [-1.76, 4.7, 27.58], [-10.59, 3.45, 26.64], [-3.38, 4.04, 36.27], [-2.42, 6.23, 35.34], [-4.05, 5.68, 33.34], [-1.75, 4.59, 32.37], [-2.45, 6.23, 30.44], [-3.4, 4.05, 29.48], [-4.99, 3.5, 27.49], [-2.51, 2.55, 26.45], [-6.65, 2.95, 36.27], [-5.68, 5.14, 35.34], [-7.32, 4.59, 33.34], [-5.02, 3.5, 32.37], [-5.69, 5.14, 30.42], [-6.63, 2.94, 29.46], [-8.3, 2.29, 27.58], [-6.02, 1.34, 26.44], [-9.91, 1.86, 36.27], [-8.95, 4.04, 35.34], [-10.58, 3.5, 33.34], [-8.28, 2.41, 32.37], [-8.94, 4.04, 30.45], [-9.9, 1.85, 29.53], [-0.4, 1.33, 27.62], [-9.34, 0.16, 26.58], [-2.04, 0.77, 36.27], [-1.08, 2.95, 35.34], [-2.71, 2.4, 33.34], [-0.41, 1.31, 32.37], [-1.1, 2.95, 30.45], [-2.06, 0.77, 29.49], [-3.59, 0.34, 27.46], [-0.68, 6.82, 26.63]], "relaxed_positions_A": [[-1.23, 4.9, 6.93], [-4.9, 2.05, 7.24], [-2.94, 7.43, 7.31], [-11.04, 0.1, 7.94], [-0.15, 3.66, 7.81], [-3.16, 1.66, 8.13], [-2.65, 5.56, 8.06], [-2.99, 3.58, 8.76], [-4.6, 5.89, 8.74], [-1.39, 0.98, 8.93], [-4.17, 0.93, 9.75], [-1.81, 5.89, 9.87], [-0.3, 3.55, 9.86], [-2.46, 3.84, 10.65], [-2.16, 7.62, 10.7], [0.1, 5.47, 10.58], [-0.24, 1.67, 10.64], [-0.04, 7.38, 11.37], [-2.11, 2.05, 11.48], [-3.89, 4.78, 11.67], [-1.11, 4.78, 12.24], [-4.9, 2.05, 12.43], [-2.81, 7.38, 12.52], [0.58, 7.64, 13.28], [0.29, 3.82, 13.28], [-3.02, 1.66, 13.28], [-2.72, 5.48, 13.28], [-3.1, 3.56, 14.03], [-4.61, 5.88, 14.12], [-1.4, 0.96, 14.31], [-4.19, 0.96, 14.87], [-1.82, 5.88, 15.07], [-0.31, 3.56, 15.16], [-2.49, 3.82, 15.91], [-2.2, 7.64, 15.91], [0.06, 5.48, 15.91], [-0.23, 1.66, 15.91], [-0.02, 7.38, 16.66], [-2.12, 2.05, 16.76], [-3.9, 4.78, 16.95], [-1.11, 4.78, 17.51], [-4.9, 2.05, 17.7], [-2.81, 7.38, 17.79], [0.58, 7.64, 18.54], [0.29, 3.82, 18.54], [-3.02, 1.66, 18.54], [-2.72, 5.48, 18.54], [-3.1, 3.56, 19.3], [-4.61, 5.88, 19.39], [-1.41, 0.95, 19.57], [-4.19, 0.96, 20.15], [-1.82, 5.84, 20.34], [-0.25, 3.57, 20.42], [-2.58, 3.9, 21.27], [-2.23, 7.59, 21.14], [0.09, 5.47, 21.17], [-0.25, 1.69, 21.11], [-0.07, 7.37, 21.88], [-2.09, 2.08, 22.02], [-4.0, 4.74, 22.27], [-1.1, 4.76, 22.75], [-4.83, 1.92, 22.98], [-2.74, 7.28, 23.06], [-10.79, 0.11, 23.47], [-10.81, 3.69, 23.62], [-2.91, 1.56, 23.82], [-1.96, 5.74, 24.3], [-0.9, 3.2, 25.16], [-3.6, 4.57, 24.97], [-10.3, 7.26, 25.24], [-6.79, 4.9, 6.93], [-10.47, 2.05, 7.24], [-8.51, 7.43, 7.31], [-5.47, 0.1, 7.94], [-5.72, 3.66, 7.81], [-8.73, 1.66, 8.13], [-8.22, 5.56, 8.06], [-8.56, 3.58, 8.76], [-10.17, 5.89, 8.74], [-6.96, 0.98, 8.93], [-9.74, 0.93, 9.75], [-7.37, 5.89, 9.87], [-5.87, 3.55, 9.86], [-8.02, 3.84, 10.65], [-7.72, 7.62, 10.7], [-5.47, 5.47, 10.58], [-5.81, 1.67, 10.64], [-5.6, 7.38, 11.37], [-7.68, 2.05, 11.48], [-9.46, 4.78, 11.67], [-6.68, 4.78, 12.24], [-10.47, 2.05, 12.43], [-8.37, 7.38, 12.52], [-4.98, 7.64, 13.28], [-5.28, 3.82, 13.28], [-8.58, 1.66, 13.28], [-8.29, 5.48, 13.28], [-8.66, 3.56, 14.03], [-10.18, 5.88, 14.12], [-6.97, 0.96, 14.31], [-9.76, 0.96, 14.87], [-7.39, 5.88, 15.07], [-5.88, 3.56, 15.16], [-8.06, 3.82, 15.91], [-7.77, 7.64, 15.91], [-5.51, 5.48, 15.91], [-5.8, 1.66, 15.91], [-5.59, 7.38, 16.66], [-7.68, 2.05, 16.76], [-9.46, 4.78, 16.95], [-6.68, 4.78, 17.51], [-10.47, 2.05, 17.7], [-8.37, 7.38, 17.79], [-4.98, 7.64, 18.54], [-5.28, 3.82, 18.54], [-8.58, 1.66, 18.54], [-8.29, 5.48, 18.54], [-8.66, 3.56, 19.3], [-10.18, 5.88, 19.39], [-7.0, 0.95, 19.61], [-9.76, 0.96, 20.13], [-7.41, 5.84, 20.34], [-5.93, 3.52, 20.37], [-8.11, 3.83, 21.24], [-7.76, 7.64, 21.15], [-5.51, 5.41, 21.14], [-5.82, 1.68, 21.18], [-5.61, 7.35, 21.84], [-7.63, 2.11, 22.18], [-9.47, 4.82, 22.39], [-6.63, 4.74, 22.75], [-10.4, 1.96, 22.89], [-8.32, 7.33, 22.97], [-4.69, 7.47, 23.46], [-5.14, 3.79, 23.77], [-8.35, 1.73, 24.11], [-8.03, 5.59, 23.94], [-6.54, 2.88, 25.05], [-9.24, 3.69, 24.96], [-4.86, 7.38, 25.29], [-4.76, 7.36, 36.3], [-4.38, 1.9, 35.37], [-6.02, 1.35, 33.38], [-3.72, 0.26, 32.4], [-4.39, 1.9, 30.45], [-4.77, 7.37, 29.43], [-6.52, 6.71, 27.48], [-4.19, 5.86, 26.54], [-8.03, 6.27, 36.3], [-7.65, 0.81, 35.37], [-9.28, 0.26, 33.38], [-6.4, 6.81, 32.4], [-7.63, 0.8, 30.46], [-8.03, 6.26, 29.51], [-9.64, 5.62, 27.59], [-7.45, 4.39, 26.44], [-0.16, 5.17, 36.3], [-10.33, 7.36, 35.37], [-0.83, 6.81, 33.38], [-9.66, 5.72, 32.4], [-10.34, 7.35, 30.48], [-0.16, 5.17, 29.54], [-1.77, 4.78, 27.59], [-10.64, 3.51, 26.59], [-3.42, 4.08, 36.3], [-2.46, 6.27, 35.37], [-4.09, 5.72, 33.38], [-1.79, 4.63, 32.4], [-2.49, 6.29, 30.46], [-3.45, 4.11, 29.48], [-5.02, 3.55, 27.48], [-2.53, 2.64, 26.39], [-6.69, 2.99, 36.3], [-5.72, 5.18, 35.37], [-7.36, 4.63, 33.38], [-5.06, 3.54, 32.4], [-5.73, 5.18, 30.45], [-6.66, 2.97, 29.47], [-8.36, 2.31, 27.58], [-6.08, 1.37, 26.5], [-9.95, 1.9, 36.3], [-8.99, 4.08, 35.37], [-10.62, 3.54, 33.38], [-8.32, 2.45, 32.4], [-8.97, 4.07, 30.48], [-9.96, 1.9, 29.54], [-0.45, 1.41, 27.61], [-9.4, 0.18, 26.57], [-2.08, 0.81, 36.3], [-1.12, 2.99, 35.37], [-2.75, 2.45, 33.38], [-0.45, 1.35, 32.4], [-1.14, 3.0, 30.47], [-2.1, 0.82, 29.48], [-3.64, 0.4, 27.44], [-0.69, 6.88, 26.59]], "largest_force_eV_per_A": 0.051}, "notes_on_the_results": {"warnings": ["The Fermi level has reached r²SCAN's own conduction band, whose carriers hold it back, so the barriers are less sure. The edges are read just behind the relaxed atoms.", "A negative barrier's size isn't reliable, since the edges were corrected after the charge had settled, and the k-mesh misses the band's extremum. It means that there is little or no barrier, and that the other is about the gap.", "The joined cell has rearranged, moving an atom of O in ZnSnO₃ by 2.4 Å, and another search could end elsewhere.", "The crystals have begun to react or mix, and the values include that. These atoms have lost at least half of their shortest bonds to their own crystal, and are bonded to the other: 3 O of ZnSnO₃ (from Sn to Nb).", "Alone, the slab of NbAs has rearranged, moving an atom of Nb by 2.1 Å. Its bare levels are that slab's, and the work is measured against it.", "The new slab is one more start, and not a search of the face's reconstructions, and the second joined cell is one more placing. A lower joined cell would have a higher work, and could have another line-up and dipole. The comparison with measurements had each search's own bare slabs and joined cell, so it doesn't test a work that is found this way."]}, "run_times": ["structure search with the learned potential PET-MAD and D3 (196 atoms): 489 s on 16 vCPUs (Intel Xeon).", "r²SCAN+rVV10 potentials and edges of a bulk crystal in our DFT code (10 atoms): 10 s on 16 vCPUs (AMD EPYC).", "HSE06 band edges of a bulk crystal in our DFT code (10 atoms): 19 s on 16 vCPUs (AMD EPYC).", "r²SCAN+rVV10 relaxation of a slab in our DFT code, 3 runs (56 to 196 atoms): 114 to 438 s each on 16 vCPUs (AMD EPYC, Intel Xeon).", "r²SCAN+rVV10 single point of a slab in our DFT code (196 atoms): 261 s on 60 vCPUs (Intel Xeon).", "r²SCAN+rVV10 single point of a slab in our DFT code, 2 runs (56 to 140 atoms): 71 to 165 s each on 16 vCPUs (AMD EPYC).", "r²SCAN+rVV10 single point of a slab in our DFT code, 2 runs (196 atoms): 202 to 313 s each on 32 vCPUs (AMD EPYC).", "r²SCAN+rVV10 single point of a slab in our DFT code (140 atoms): 125 s on 16 vCPUs (AMD EPYC).", "r²SCAN+rVV10 single point of a slab in our DFT code, 2 runs (56 atoms): 105 to 148 s each on 8 vCPUs (AMD EPYC, Intel Xeon).", "potentials and band edges of a bulk crystal in our DFT code, in r²SCAN+rVV10 (10 atoms): 12 s on 16 vCPUs (Intel Xeon).", "r²SCAN+rVV10 relaxation of a slab in our DFT code (56 atoms): 117 s on 8 vCPUs (Intel Xeon).", "search of a film's placings with the learned potential PET-MAD and D3 (196 atoms): 112 s on 16 vCPUs (AMD EPYC).", "r²SCAN+rVV10 relaxation of a slab in our DFT code (196 atoms): 449 s on 32 vCPUs (AMD EPYC).", "HSE06 band edges of ZnSnO₃, at listed points and over the zone, in our DFT code (10 atoms): 17 s on 16 vCPUs (AMD EPYC)."]}